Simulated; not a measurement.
{"property": "local vibrational modes of a defect", "host": "4H-SiC", "formula": "SiC", "defect": "C on a site of Si paired with an interstitial O", "symbol": "C_Si–O_i", "charge": "0", "space_group_of_the_host": "P6_3mc", "series": ["Local modes of an interstitial O paired with another defect, in 4H-SiC", "Local modes of C_Si–O_i in 4H-SiC, by charge", "Local modes of C_Si–O_i(0) across hosts"], "method": "Every value is calculated by DFT, and not measured, in the plane-wave PAW program VASP 6.6.1, and is in the meta-GGA r²SCAN unless it's under another method's name. The cell has 96 sites, on the lattice of r²SCAN in our DFT code, with one mean-value k-point, a cutoff of 500 eV and the PAW files C_GW_new, O_GW_new and Si. Each run began with a rough one in PBEsol. The form and spin that it starts from were the lowest at this charge in HSE06, in a search of many sites, shapes and spins in our DFT code, on an earlier build, in which this charge is stable for some Fermi levels. That leaves out states whose carrier spreads into the host's bands. Such a search misses a lower form in about 4% of cases. r²SCAN relaxed that start, and moved each light atom (O#2 and C#1) by ±0.02 Å along three axes. The other force constants began as the perfect supercell's in r²SCAN, with guessed springs for new bonds. Those that a local mode needs were then calculated, by further moves along it, until at least 95% of it lay along calculated moves. That analysis is by our own code. To compare methods, the screened hybrid HSE06 and the GGAs PBEsol and RPBE were each set to relax the defect in that cell, and to move it there along the highest of those modes, up to three (only the highest of a degenerate set), allowing for a small change in their shape. All keep that one lattice. Each method's own would change its values. There is no dispersion term, spin–orbit coupling, temperature or zero-point expansion of the lattice.", "lab_check": "For modes of heavier atoms, r²SCAN passed a check against 45 measured lines in semiconductors, with none in an oxide. It found no mode for one. Its harmonic values of the rest were 2.0% off on average and 9% at worst, and its changes between defects in one host were 8% off, with the right sign in 269 of the 270 that were over 3%. HSE06 was about 2% off, and PBEsol and RPBE 3 to 4% too low. Over both H and heavier atoms, 45 isotope shifts were 4.6% off. Most of the measured lines were read in abstracts, reviews and tables, and no mode in a gap of the host's bands was among them.", "known_error": "In 95 defects in oxides, nitrides and other crystals with wide gaps, a cell of about twice this size changed local modes by 0.5% on average and 2.6% at most, but for one that relaxed otherwise. A 2×2×2 k-mesh changed those of about 120 defects by 0.2% on average and 3% at most. Harder PAW files at 950 eV changed 115 defects' modes by 0.5% on average and 7% at most. Moving every atom changed three defects' by at most 0.2%. A mode near a band's edge can count as local in one cell and not in another, and one can be missed if it's weakly localised, above all in a gap, or if it lies mostly on a displaced neighbour. Under 1,000 cm⁻¹ HSE06's values, which come from its forces, are now and then rough. ", "definitions": "A local mode here lies outside the perfect crystal's phonon bands (over 1% above their top, or in a gap and 2.5% clear of them), and has at least 30% of its kinetic energy on the light atoms and their neighbours. The defect's other atoms may have modes of their own, which are given apart, and only where they were calculated and lie over 2% above the bands. The point group is that of the atoms within about 3 Å of the defect, to 0.05 Å. Modes that it makes degenerate are given as one, at their mean, since the cell's shape and its k-points can split them, and can lower the point group too. Wavenumbers are harmonic unless they're called anharmonic, and are for each element's commonest isotope. Whether a mode shows in infrared absorption or Raman scattering isn't calculated. A light atom's force constants and own wavenumbers are with every other atom held, along its three principal axes, and aren't lines of a spectrum. Its quartiles are those of the wavenumbers among which its kinetic energy along that axis is shared once all atoms move. Inside the host's bands these are rough, since they rest mostly on the perfect crystal's force constants, and are no sharp lines. A small v is a vacancy.", "notes": ["PBEsol has no value for a mode that may mix strongly with others in that method, or that it found unstable."], "structure_in_r²SCAN": {"shape": "One C lies on a 4-fold site of Si, with 4 C at 1.56 to 1.70 Å. One O lies 0.91 Å from a 4-fold site of C, with 1 C at 1.41 Å and 2 Si at 1.61 to 1.96 Å. Those two atoms are 2.47 Å apart. Of the host's other atoms, these have drawn apart: Si–C from 1.90 to 2.81 Å.", "point_group": "C1", "atoms_Å": {"C#1": "0.000 0.000 0.000", "O#2": "1.888 0.464 -1.517", "C#3": "1.327 0.773 -0.257", "Si#4": "1.630 0.860 -3.054", "C#5": "0.011 -0.009 1.637", "C#6": "-1.329 0.794 -0.679", "C#7": "0.044 -1.560 -0.673", "Si#8": "3.083 -0.025 -0.041", "C#9": "3.078 3.506 -0.756"}, "largest_force_left_eV/Å": 0.008}, "electrons_in_r²SCAN": {"net_spin_μB": 0, "least_gap_within_one_spin_at_the_k_point_eV": 2.9, "energies_of_other_net_spins_above_it_unrelaxed_eV": {"2 μB": 2.89}}, "top_of_the_host's_phonon_bands_in_r²SCAN": "956 cm⁻¹, from the force constants of a perfect cell of 160 sites. Those lack the long-range field of the longest longitudinal optical waves, which may lie higher, or in a gap. Without that field a gap among the optical bands can also close, and a mode in it then isn't listed.", "local_modes": [{"r²SCAN_wavenumber_cm⁻¹": 1228, "degeneracy": 1, "lies": "28% above the host's phonon bands", "motion": "O#2 moves to and fro between C#3 and Si#4, lengthening one distance as it shortens the other: an asymmetric stretch.", "shares_of_its_kinetic_energy": {"O#2": 0.59, "C#3": 0.34, "Si#4": 0.04}, "moves_for_a_longest_of_1": {"C#1": "0.08 0.02 -0.02", "O#2": "0.14 -0.06 -0.99", "C#3": "-0.37 0.24 0.75", "Si#4": "0.04 -0.06 0.18"}, "changes_of_bonds_with_those_moves": {"O#2–C#3": 1.82, "O#2–Si#4": -1.1, "O#2–Si#8": 0.69, "C#1–C#3": -0.4}, "direction_of_O#2's_move": "9° from the c axis", "isotopes_in_r²SCAN": [{"change": "¹⁸O in place of ¹⁶O at O#2", "wavenumber_cm⁻¹": 1188, "shift_cm⁻¹": -40.4}, {"change": "¹³C in place of ¹²C at C#3", "wavenumber_cm⁻¹": 1213, "shift_cm⁻¹": -15.6}], "by_method_cm⁻¹": {"r²SCAN": 1228, "HSE06": 1273, "PBEsol": 1213, "RPBE": 1200}, "methods'_range_as_%_of_their_mean": 6.0}, {"r²SCAN_wavenumber_cm⁻¹": 998, "degeneracy": 1, "lies": "4% above the host's phonon bands, but so near them that the longest longitudinal optical waves, which the cell lacks, may reach it", "shares_of_its_kinetic_energy": {"C#1": 0.5, "C#3": 0.24, "C#5": 0.11, "C#6": 0.03, "C#7": 0.03}, "moves_for_a_longest_of_1": {"C#1": "-0.81 -0.52 0.27", "O#2": "0.02 -0.02 -0.08", "C#3": "0.54 0.43 0.05", "C#5": "0.36 0.26 -0.14", "C#6": "0.11 0.18 -0.13", "C#7": "0.20 0.02 -0.12", "C#9": "-0.01 -0.05 0.00"}, "changes_of_bonds_with_those_moves": {"C#1–C#3": 1.66, "C#1–C#5": -0.41, "C#1–C#6": -0.23, "C#1–C#7": -0.31}, "direction_of_C#1's_move": "74° from the c axis", "isotopes_in_r²SCAN": [{"change": "¹³C in place of ¹²C at C#1", "wavenumber_cm⁻¹": 980, "shift_cm⁻¹": -18.5}, {"change": "¹³C in place of ¹²C at C#3", "wavenumber_cm⁻¹": 990, "shift_cm⁻¹": -7.9}], "by_method_cm⁻¹": {"r²SCAN": 998, "HSE06": 1022, "PBEsol": 994, "RPBE": 990}, "methods'_range_as_%_of_their_mean": 3.1}, {"r²SCAN_wavenumber_cm⁻¹": 702, "degeneracy": 1, "lies": "in the gap between the host's phonon bands, from 627 to 740 cm⁻¹", "motion": "It's mostly a motion of other atoms, with under a tenth of its kinetic energy on O#2 and C#1.", "shares_of_its_kinetic_energy": {"C#3": 0.28, "C#6": 0.17, "C#7": 0.11, "C#9": 0.06, "Si#8": 0.03, "C#5": 0.02}, "moves_for_a_longest_of_1": {"C#1": "0.02 0.10 0.04", "O#2": "0.06 -0.01 -0.03", "C#3": "0.55 -0.68 0.48", "Si#4": "0.01 0.03 -0.06", "C#5": "-0.22 0.10 -0.10", "C#6": "0.26 0.66 -0.29", "C#7": "-0.59 -0.05 -0.19", "Si#8": "-0.15 0.11 -0.08", "C#9": "0.10 0.46 0.08"}, "changes_of_bonds_with_those_moves": {"O#2–C#3": 0.11, "O#2–Si#8": -0.19, "C#1–C#5": -0.14, "C#1–C#6": 0.21, "C#1–C#7": 0.21}, "by_method_cm⁻¹": {"r²SCAN": 702, "HSE06": 712, "RPBE": 695}, "methods'_range_as_%_of_their_mean": 2.5}, {"r²SCAN_wavenumber_cm⁻¹": 689, "degeneracy": 1, "lies": "in the gap between the host's phonon bands, from 627 to 740 cm⁻¹", "motion": "It's mostly a motion of other atoms, with under a tenth of its kinetic energy on O#2 and C#1.", "shares_of_its_kinetic_energy": {"C#6": 0.31, "C#7": 0.26, "C#1": 0.09}, "moves_for_a_longest_of_1": {"C#1": "0.28 0.14 0.44", "O#2": "0.06 -0.02 -0.01", "C#3": "0.01 0.13 -0.08", "Si#4": "-0.06 -0.03 -0.04", "C#5": "0.06 0.03 -0.08", "C#6": "-0.87 0.41 -0.27", "C#7": "0.19 -0.86 -0.26", "Si#8": "-0.02 -0.05 0.01", "C#9": "-0.07 -0.07 0.01"}, "changes_of_bonds_with_those_moves": {"C#1–C#3": -0.15, "C#1–C#5": -0.53, "C#1–C#6": 1.32, "C#1–C#7": 1.2}, "isotopes_in_r²SCAN": [{"change": "¹³C in place of ¹²C at C#1", "wavenumber_cm⁻¹": 687, "shift_cm⁻¹": -2.5}]}, {"r²SCAN_wavenumber_cm⁻¹": 666, "degeneracy": 1, "lies": "in the gap between the host's phonon bands, from 627 to 740 cm⁻¹", "shares_of_its_kinetic_energy": {"C#6": 0.2, "C#7": 0.16, "C#1": 0.16, "C#5": 0.06, "Si#4": 0.04, "O#2": 0.03, "C#3": 0.02}, "moves_for_a_longest_of_1": {"C#1": "0.75 -0.23 -0.41", "O#2": "-0.33 0.07 0.04", "C#3": "0.21 0.27 -0.05", "Si#4": "0.09 0.00 0.26", "C#5": "0.11 -0.17 -0.51", "C#6": "-0.34 0.38 -0.86", "C#7": "0.44 0.78 -0.02", "Si#8": "-0.11 0.06 -0.05", "C#9": "-0.02 -0.07 -0.01"}, "changes_of_bonds_with_those_moves": {"O#2–C#3": -0.26, "O#2–Si#4": -0.3, "C#1–C#3": -0.27, "C#1–C#5": -0.1, "C#1–C#6": 1.32, "C#1–C#7": -1.09}, "isotopes_in_r²SCAN": [{"change": "¹⁸O in place of ¹⁶O at O#2", "wavenumber_cm⁻¹": 665, "shift_cm⁻¹": -1.1}, {"change": "¹³C in place of ¹²C at C#1", "wavenumber_cm⁻¹": 662, "shift_cm⁻¹": -4.0}]}, {"r²SCAN_wavenumber_cm⁻¹": 658, "degeneracy": 1, "lies": "in the gap between the host's phonon bands, from 627 to 740 cm⁻¹", "shares_of_its_kinetic_energy": {"C#7": 0.29, "C#6": 0.19, "C#1": 0.09, "C#5": 0.04, "C#3": 0.02, "Si#4": 0.02}, "moves_for_a_longest_of_1": {"C#1": "0.14 0.47 -0.26", "O#2": "-0.19 0.06 0.04", "C#3": "0.18 0.21 -0.01", "Si#4": "0.09 -0.06 0.14", "C#5": "-0.03 0.04 -0.34", "C#6": "0.74 -0.27 0.09", "C#7": "0.31 -0.66 -0.68", "Si#8": "-0.09 -0.01 -0.06", "C#9": "0.02 -0.03 0.05"}, "changes_of_bonds_with_those_moves": {"O#2–C#3": -0.16, "O#2–Si#4": -0.17, "C#1–C#3": -0.14, "C#1–C#6": -0.96, "C#1–C#7": 1.21}, "isotopes_in_r²SCAN": [{"change": "¹³C in place of ¹²C at C#1", "wavenumber_cm⁻¹": 656, "shift_cm⁻¹": -2.4}]}], "light_atoms_in_r²SCAN": [{"atom": "O#2", "neighbours_Å": {"C#3": 1.413, "Si#4": 1.608, "Si#8": 1.961}, "principal_axes": [{"axis": "-0.13 0.01 0.99", "force_constant_eV/Å²": 60.9, "own_wavenumber_cm⁻¹": 1017, "quartiles_cm⁻¹": [540, 1230, 1230]}, {"axis": "0.81 -0.57 0.11", "force_constant_eV/Å²": 13.5, "own_wavenumber_cm⁻¹": 480, "quartiles_cm⁻¹": [320, 430, 490]}, {"axis": "0.57 0.82 0.07", "force_constant_eV/Å²": 5.56, "own_wavenumber_cm⁻¹": 307, "quartiles_cm⁻¹": [190, 210, 300]}]}, {"atom": "C#1", "neighbours_Å": {"C#3": 1.557, "C#5": 1.637, "C#6": 1.691, "C#7": 1.7}, "principal_axes": [{"axis": "-0.76 -0.40 0.50", "force_constant_eV/Å²": 32.0, "own_wavenumber_cm⁻¹": 852, "quartiles_cm⁻¹": [670, 930, 1000]}, {"axis": "0.29 0.49 0.82", "force_constant_eV/Å²": 22.2, "own_wavenumber_cm⁻¹": 709, "quartiles_cm⁻¹": [560, 670, 870]}, {"axis": "-0.58 0.77 -0.26", "force_constant_eV/Å²": 19.9, "own_wavenumber_cm⁻¹": 671, "quartiles_cm⁻¹": [580, 640, 800]}]}], "bonds_by_method_Å": {"O#2–C#3": {"r²SCAN": 1.413, "HSE06": 1.401, "PBEsol": 1.41, "RPBE": 1.419}, "C#1–C#3": {"r²SCAN": 1.557, "HSE06": 1.559, "PBEsol": 1.554, "RPBE": 1.558}}, "host_crystal": {"primitive_cell_Å": ["3.0779 0.0000 0.0000", "-1.5390 2.6655 0.0000", "0.0000 0.0000 10.0772"], "supercell_matrices": {"96 sites": [[4, 2, 0], [-2, 2, 0], [1, 2, 1]]}}, "run_times": ["r²SCAN relaxation, force constants and local modes, in VASP, in the small cell (97 atoms): 5,794 s on 16 vCPUs (AMD EPYC).", "HSE06 relaxation and displacements, in VASP, in the small cell (97 atoms): 1,628 s on 32 vCPUs (Intel Xeon).", "PBEsol relaxation and displacements, in VASP, in the small cell (97 atoms): 456 s on 16 vCPUs (AMD EPYC).", "RPBE relaxation and displacements, in VASP, in the small cell (97 atoms): 538 s on 16 vCPUs (Intel Xeon).", "r²SCAN single point at another spin, in VASP, in the small cell (97 atoms): 130 s on 16 vCPUs (AMD EPYC)."]}